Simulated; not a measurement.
{"series": "Single impacts of Ar at 15 eV on bare Si(100), with buckled dimers (p(2×2)), along the normal", "what_changes": "the aim", "about": "These values are gathered from the members' own records, and the series may have further members that aren't given here. A pair of members is compared in the methods that have both. The methods disagree on it if two put it in opposite orders, each by more than any stated margin, and it's otherwise too close to tell if one is within that margin. Signs are counted likewise. A percentage is null where the mean size is within the margin. Agreement between methods doesn't show that they're right.", "quantities": [{"quantity": "the share of its energy that the projectile takes away, in %", "methods_and_checks": ["Each value is from one trajectory of a neutral atom into a slab at rest, by Born–Oppenheimer dynamics in VASP in the functional that is named. It hasn't been checked against measurements. The periodic cells are small, which can change what leaves and the damage. Such cells were tested against much larger ones with Ar, on a learned potential. Where either cell lost an atom off its top, both lost as many in about 70%. The counts of broken bonds differed by 28% of their mean. Bonds are judged by distance."], "members": [{"member": "a point 0.1 Å from the highest Si atom", "note": "In r²SCAN: The Ar is reflected, and keeps 0.79 eV (5.3% of its energy). Nothing else leaves within 517 fs. Its own record lists a doubt.", "r²SCAN": 5.3}, {"member": "a point 0.1 Å from the middle of the widest gap between the top atoms", "note": "In r²SCAN: The Ar is reflected, and keeps 0.47 eV (3.1% of its energy). Nothing else leaves within 702 fs. No bond is left broken or new. Its own record lists a doubt.", "r²SCAN": 3.1}, {"member": "point 1 of an evenly scattered sequence", "note": "In r²SCAN: The Ar is reflected, and keeps 3.05 eV (20.3% of its energy). Nothing else leaves within 297 fs. Once relaxed, the slab's remaining atoms are within 1 Å of their places, and no bond between them is broken or new.", "r²SCAN": 20.3}]}, {"quantity": "the projectile's greatest depth beneath the host's highest atom, in Å", "methods_and_checks": ["Each value is from one trajectory of a neutral atom into a slab at rest, by Born–Oppenheimer dynamics in VASP in the functional that is named. It hasn't been checked against measurements."], "members": [{"member": "a point 0.1 Å from the highest Si atom", "note": "Its own record lists a doubt.", "r²SCAN": -0.37}, {"member": "a point 0.1 Å from the middle of the widest gap between the top atoms", "note": "Its own record lists a doubt.", "r²SCAN": 1.5}, {"member": "point 1 of an evenly scattered sequence", "r²SCAN": 0.73}]}, {"quantity": "the greatest kinetic energy of any of the slab's atoms, in eV", "methods_and_checks": ["Each value is from one trajectory of a neutral atom into a slab at rest, by Born–Oppenheimer dynamics in VASP in the functional that is named. It hasn't been checked against measurements."], "members": [{"member": "a point 0.1 Å from the highest Si atom", "note": "Its own record lists a doubt.", "r²SCAN": 10.1}, {"member": "a point 0.1 Å from the middle of the widest gap between the top atoms", "note": "Its own record lists a doubt.", "r²SCAN": 3.55}, {"member": "point 1 of an evenly scattered sequence", "r²SCAN": 1.63}]}, {"quantity": "the potential energy at the step with the greatest force on the projectile, in eV", "methods_and_checks": ["Single points in VASP on structures from one r²SCAN trajectory for each member, counted from the slab at rest and the projectile far away. All the methods share those structures, and what an impact leaves is partly chance, so their agreement doesn't make a jump between members a trend. No such energy has been checked against a measurement."], "members": [{"member": "a point 0.1 Å from the highest Si atom", "note": "Its own record lists a doubt.", "r²SCAN": 5.77, "r²SCAN+rVV10": 5.64, "PBEsol": 5.33, "RPBE": 6.21}, {"member": "a point 0.1 Å from the middle of the widest gap between the top atoms", "note": "Its own record lists a doubt.", "r²SCAN": 9.28, "r²SCAN+rVV10": 9.09, "PBEsol": 8.46, "RPBE": 9.72}, {"member": "point 1 of an evenly scattered sequence", "r²SCAN": 5.7, "r²SCAN+rVV10": 5.55, "PBEsol": 5.14, "RPBE": 6.13}], "agreement": {"margin": 0.2, "all methods": {"on_each_member's_sign": {"agree": 3, "disagree": 0}, "on_each_pair's_order": {"agree": 2, "disagree": 0, "too_close_to_tell": 1}}, "r²SCAN+rVV10 against r²SCAN": {"on_each_member's_sign": {"agree": 3, "disagree": 0}, "on_each_pair's_order": {"agree": 2, "disagree": 0, "too_close_to_tell": 1}, "mean_difference": -0.157, "mean_absolute_difference_as_percent_of_the_mean_size": 2.3, "mean_absolute_difference_in_changes_between_members_as_percent_of_their_mean_size": 1.7}, "PBEsol against r²SCAN": {"on_each_member's_sign": {"agree": 3, "disagree": 0}, "on_each_pair's_order": {"agree": 2, "disagree": 0, "too_close_to_tell": 1}, "mean_difference": -0.607, "mean_absolute_difference_as_percent_of_the_mean_size": 8.8, "mean_absolute_difference_in_changes_between_members_as_percent_of_their_mean_size": 10.6}, "RPBE against r²SCAN": {"on_each_member's_sign": {"agree": 3, "disagree": 0}, "on_each_pair's_order": {"agree": 2, "disagree": 0, "too_close_to_tell": 1}, "mean_difference": 0.437, "mean_absolute_difference_as_percent_of_the_mean_size": 6.3, "mean_absolute_difference_in_changes_between_members_as_percent_of_their_mean_size": 0.3}}}]}